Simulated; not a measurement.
{"formula": "Sr3Lu4O9", "space_group": "R3", "property": "surface energy and band edges", "of": {"face": "(1 0 -1 1)", "terminations": ["O, with SrO at 0.27 Å beneath it as cut", "O, with SrO at 0.19 Å beneath it as cut"]}, "method": {"name": "r²SCAN on a slab", "program": "dft"}, "notes": ["The cut breaks 12.2 Lu–O (2.17 to 2.40 Å) and 8.1 Sr–O (2.49 to 2.69 Å) bonds per nm², for the two new faces together.", "The slab's two sides differ, so its energy and stress are their means, and any pair of numbers is in the order of the terminations.", "The slab is bare and stoichiometric. A learned potential (PET-OMat) chose its cut.", "The remaining notes are on the crystal's structure and ground state.", "The gap in r²SCAN is typically 20 to 30% too narrow, by our tests."], "caution": "Some of these results are doubtful; see the notes after them.", "structure": {"cell": {"a": 5.862, "c": 24.71}, "sites": [["Sr", "3a", 0, 0, 0], ["Sr", "3a", 0, 0, 0.1704], ["Sr", "3a", 0, 0, 0.568], ["Lu", "3a", 0, 0, 0.3047], ["Lu", "3a", 0, 0, 0.4296], ["Lu", "3a", 0, 0, 0.743], ["Lu", "3a", 0, 0, 0.8685], ["O", "9b", 0.0218, 0.6133, 0.0351], ["O", "9b", 0.0821, 0.3449, 0.4775], ["O", "9b", 0.0875, 0.7491, 0.9188]], "relaxed_in": "r²SCAN", "starting_structure": "a guess, made by putting other elements into another crystal's structure, and relaxing or resizing it with learned potentials", "slab": {"atoms": 80, "thickness_A": 24.9, "surface_cell": {"a": 5.86, "b": 8.9, "gamma": 109.2}}}, "values": {"mean_surface_energy_J_per_m2": null, "ionisation_energy_eV": null, "electron_affinity_eV": null}, "ground_state": {"method": "r²SCAN", "program": "dft", "energy_above_hull_meV_per_atom": 53, "magnetic_order": "none"}, "notes_on_the_results": {"notes": ["As cut, the slab has an electric field inside, from a polar cut or from charge that passes between its sides, and it wasn't relaxed. Another termination of this face needn't have one. Such a field tilts a slab's levels, and makes its energy depend on its thickness. So its figures are unreliable, and none is given as a value."], "on_the_method": {"known_error": "None applies, since it gives no value."}}, "run_times": {"this_property": ["The learned potential PET-OMat, first guess at the structure, which DFT may not use (16 atoms): 7 s on 4 vCPUs (AMD EPYC).", "The learned potential PET-OMat, screening and relaxations of candidate slabs, 6 runs (at most 128 atoms): from 1.8 min (1 face) to 12 min (15 faces) on 16 vCPUs (AMD EPYC), summing to 28 min.", "r²SCAN single point, 26 runs: from 22 s (48 atoms, 16 k-points, cell with vacuum) to 15 min (128 atoms, 30 k-points, cell with vacuum) on 16 vCPUs, summing to 1.7 h.", "r²SCAN single point, 7 runs (16 atoms): from 25 s (48 k-points) to 68 s (135 k-points) on 4 vCPUs (AMD EPYC), summing to 4.2 min.", "r²SCAN relaxation in a fixed cell, 3 runs (cell with vacuum): from 41 s (48 atoms, 6 k-points, 7 steps) to 4.9 min (80 atoms, 28 k-points, 4 steps) on 16 vCPUs (AMD EPYC), summing to 10 min.", "r²SCAN single point with band energies (80 atoms, 60 k-points, bands at 22 k-points, cell with vacuum): 9.8 min on 16 vCPUs (AMD EPYC).", "r²SCAN single point with band energies, 2 runs (16 atoms, bands at 1 k-point): 10 s (25 k-points) and 11 s (32 k-points) on 4 vCPUs (AMD EPYC).", "HSE06 single point, 2 runs: 17 s (16 atoms, 25 k-points) and 3.2 min (48 atoms, 8 k-points, cell with vacuum) on 16 vCPUs (AMD EPYC).", "Together these used 41 vCPU-hours.", "These runs were for 10 cuts of its faces together."]}}